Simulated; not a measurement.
{"step": "CN* → C* + N*", "face": "Rh(211)", "method": "r²SCAN+rVV10 single points in two plane-wave PAW programs, our DFT code and VASP 6.6.1 (at 600 eV, mostly on its GW or hard potentials, with real-space projectors and from a rough start in RPBE), on a saddle and the minima on its two sides, as rev-vdW-DF2 made them from a learned potential's path. They share the slab of 72 atoms, the k-mesh and the smearing. Both values are without spin, so that they can be compared. rev-vdW-DF2 found no moment at the saddle, though r²SCAN may have a lower, magnetic state. The minima needn't be the lowest states of the reactants and products, and a star marks what is adsorbed. This tests the programs, and says nothing of the functional's own error.", "bonded": {"before": "C to 3 Rh; N to 2 Rh", "top": "C to 3 Rh; N to 2 Rh", "after": "C to 3 Rh; N to 2 Rh"}, "top_above_the_minimum_before_it_eV": {"our DFT code": 1.672, "VASP": 1.673, "difference": "0.001 eV, 0.1% of their mean size"}, "top_above_the_minimum_after_it_eV": {"our DFT code": 0.426, "VASP": 0.423, "difference": "0.003 eV, 0.7% of their mean size"}, "run_times": ["r²SCAN+rVV10 single point on a slab in our DFT code, with a search for lower electronic states, 3 runs (74 atoms): 132 to 186 s each on 16 vCPUs (AMD EPYC, Intel Xeon)."]}